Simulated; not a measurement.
{"series": "Adsorption of the monoaminosilanes on hydroxylated hexagonal La₂O₃(0001), with 10.0 OH per nm²", "what_changes": "the amino group", "about": "These values are gathered from the members' own records, and the series may have further members that aren't given here. A pair of members is compared in the methods that have both. The methods disagree on it if two put it in opposite orders, each by more than any stated margin, and it's otherwise too close to tell if one is within that margin. Signs are counted likewise. A percentage is null where the mean size is within the margin. Agreement between methods doesn't show that they're right.", "quantities": [{"quantity": "adsorption energy, in eV", "methods_and_checks": ["Plane-wave PAW DFT, with one adsorbate in a periodic slab's cell. A learned potential proposed the poses, r²SCAN+rVV10 relaxed the best, and the other functionals took its lowest structure, which they relaxed again on metals and left as it was elsewhere, so another form may be lower in them. Each value is for the lowest structure found in which the adsorbate stays whole, counted from the clean slab and the free adsorbate, and is negative for binding. A member that reacted in every start, or in effect in its lowest structure, is missing. Reactions weren't searched for and no barrier was calculated, so a member with no remark on a lower product may be only metastable too. Members can also differ in their cell, as each one's coverage shows, and unlike surfaces in their slab's thickness and in how fully they're ended."], "members": [{"member": "SiH3(NMe2)", "note": "0.8 per nm²; Si bonded to the surface's O at 1.75 Å, hydrogen-bonded; counted from a metastable form of the clean slab; its class is unchecked against measurements", "r²SCAN+rVV10": -0.97, "rev-vdW-DF2": -0.76, "RPBE-D3": -0.74, "HSE06-D3": -1.19, "ωB97M-V": -0.9}, {"member": "SiH3(NiPr2)", "note": "0.8 per nm²; Si bonded to the surface's O at 1.82 Å, hydrogen-bonded; counted from a metastable form of the clean slab; its class is unchecked against measurements", "r²SCAN+rVV10": -1.02, "rev-vdW-DF2": -0.75, "RPBE-D3": -0.76, "HSE06-D3": -1.26, "ωB97M-V": -1.0}, {"member": "SiH3(NSi2H6)", "note": "0.8 per nm²; Si bonded to the surface's O at 1.67 Å, with 3 La–O bonds of the slab opened; counted from a metastable form of the clean slab; its class is unchecked against measurements", "r²SCAN+rVV10": -1.28, "rev-vdW-DF2": -0.92, "RPBE-D3": -0.88, "HSE06-D3": -1.63, "ωB97M-V": -1.27}], "agreement": {"margin": 0.05, "all methods": {"on_each_member's_sign": {"agree": 3, "disagree": 0}, "on_each_pair's_order": {"agree": 2, "disagree": 0, "too_close_to_tell": 1}}, "rev-vdW-DF2 against r²SCAN+rVV10": {"on_each_member's_sign": {"agree": 3, "disagree": 0}, "on_each_pair's_order": {"agree": 2, "disagree": 0, "too_close_to_tell": 1}, "mean_difference": 0.28, "mean_absolute_difference_as_percent_of_the_mean_size": 25.7, "mean_absolute_difference_in_changes_between_members_as_percent_of_their_mean_size": 48.4}, "RPBE-D3 against r²SCAN+rVV10": {"on_each_member's_sign": {"agree": 3, "disagree": 0}, "on_each_pair's_order": {"agree": 2, "disagree": 0, "too_close_to_tell": 1}, "mean_difference": 0.297, "mean_absolute_difference_as_percent_of_the_mean_size": 27.2, "mean_absolute_difference_in_changes_between_members_as_percent_of_their_mean_size": 54.8}, "HSE06-D3 against r²SCAN+rVV10": {"on_each_member's_sign": {"agree": 3, "disagree": 0}, "on_each_pair's_order": {"agree": 2, "disagree": 0, "too_close_to_tell": 1}, "mean_difference": -0.27, "mean_absolute_difference_as_percent_of_the_mean_size": 24.8, "mean_absolute_difference_in_changes_between_members_as_percent_of_their_mean_size": 41.9}, "ωB97M-V against r²SCAN+rVV10": {"on_each_member's_sign": {"agree": 3, "disagree": 0}, "on_each_pair's_order": {"agree": 2, "disagree": 0, "too_close_to_tell": 1}, "mean_difference": 0.0333, "mean_absolute_difference_as_percent_of_the_mean_size": 3.1, "mean_absolute_difference_in_changes_between_members_as_percent_of_their_mean_size": 19.4}}}]}